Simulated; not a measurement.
{"subject": "a clean grain boundary", "material": "MoSi2 (C11b)", "boundary": "(201)[010] symmetric tilt boundary", "method": "Plane-wave PAW DFT in our DFT code, at 0 K, without vibrations or spin–orbit coupling. The cell is a periodic bicrystal of 102 atoms, with two equivalent boundaries about 14 Å apart. r²SCAN relaxed its atoms (to 0.01 eV/Å, from a shaken start in place of the program's test for saddles) and its third vector, with the other two held at r²SCAN's bulk lattice. The boundary's energy is the bicrystal's excess over the perfect crystal, on the same k-points in the plane. The work of separation is the energy to part one boundary into two faces in 2 times its repeat, so it has no plastic work and no larger reconstruction. The faces are as the cut leaves them, and may keep part of the boundary. They may also be rough, or rebuild within that repeat as they relax. r²SCAN relaxed the faces on a coarser mesh, and their energy is on one as fine as the bicrystal's. Wherever its k-points in the plane aren't the bicrystal's, the work counts from a further single point of the bicrystal on them. The values in PBEsol and RPBE are single points on r²SCAN's structures, scaled evenly to each method's own bulk volume. The bicrystal's mesh has 72 k-points, a Gaussian smearing of 0.15 eV is extrapolated to none, and the smooth cutoff's middle is 450 eV in r²SCAN, 450 eV in PBEsol and 450 eV in RPBE. The search for lower electronic states was on for these energies.", "search": "Potentials only proposed the structures. 1,048 trials, many with annealing, varied the grains' slide and the boundary's number of atoms, in repeats of up to 2 coincidence cells, at the crystal's own composition. Most ran on the learned potential NEP89, and the learned potential PET-MAD ranked the best. The first two searches, which were independent, ended on the same energy. r²SCAN relaxed 5 candidates, and this is the lowest that ended soundly, or the simplest within 0.003 J/m² plus 0.7% of it. The cut is the weaker in r²SCAN of the two weakest that the potential found in 717 trials, in the boundary's own repeat and a larger one. It tried flat and wavy cuts, and others from annealing which side each atom goes to, on a fitted count of broken bonds.", "lab_check": "Our energies of conducting compounds' boundaries have no lab check, as we found no usable measurement.", "our_tests": "These are of samples from all our crystals. Of 62 boundaries searched again, about three times as long and from other seeds, 4 fell by 3 to 5% in energy and no other by over 1%. In 30, grains 1.7 times as thick changed the energy by 1.3% on average (at most 6.5%), and the excess volume by 0.03 Å (10% of its mean). Relaxing 13 again, with no symmetry and the program's own tolerances and test for saddles, left 12 within 0.5%, while one grain of the other transformed. On six, VASP's r²SCAN was within 3% of our DFT code's in the work of separation, and in the energy within 4%, or 0.003 J/m² for a twin of 0.02.", "doubts": ["Its work of separation is an upper bound, as a larger repeat or a further search may find a weaker cut."], "geometry": {"relation": "The upper grain is the lower one turned by 180° about the boundary's normal.", "disorientation_deg": 23, "lower_grain's_directions": {"x": "[010]", "y": "[-102]"}, "r²SCAN_lattice_constants_A": [3.202, 3.202, 7.818], "in_series": ["symmetric tilt about [010], at 157° (the tilt angle, which is 0° on (001))", "twins by 180° about the boundary's normal"]}, "boundary_energy_J_m2": {"r²SCAN": 2.064, "PBEsol": 2.104, "RPBE": 1.877}, "work_of_separation_J_m2": {"r²SCAN": 3.14, "PBEsol": 3.42, "RPBE": 2.64}, "agreement": "The methods agree on the sign of the boundary's energy, and span 11% of r²SCAN's value. The methods agree on the sign of the work of separation, and span 25% of r²SCAN's value.", "r²SCAN_plain_faces": {"about": "r²SCAN relaxed the perfect crystal's slab, 14 Å thick or more and in its smallest repeat, at the flat cut on this plane that the potential found weakest. Where the grains' planes differ, it's the mean of their two slabs. They weren't rebuilt, and here lie well above the faces that the boundary's own cut leaves. The work to those faces is the work of that cleaving less the boundary's energy.", "work_of_cleaving_the_perfect_crystal_J_m2": 5.78, "work_of_separation_to_those_faces_J_m2": 3.72}, "r²SCAN_form": {"about": "A bond joins unlike atoms within 3.28 Å, so any between like atoms go uncounted. An atom is disturbed if its nearest shells, of twelve or more atoms, lie, as a root mean square, over a tenth of the shortest bond from their places in either grain. A hole's radius is the distance from its middle to the nearest nucleus. Counts are for one boundary.", "excess_volume_A3_per_A2": 0.26, "repeat_in_coincidence_cells": 1, "repeat's_area_A2": 51.1, "the_boundary's_plane_is": "no mirror or glide plane", "disturbed_atoms_per_nm2": 43.1, "net_bonds_missing_per_nm2": 11.7, "bonds_cut_in_separation_per_nm2": 19.6, "shortest_distances_A": {"bicrystal": {"Mo–Mo": 3.08, "Mo–Si": 2.39, "Si–Si": 2.2}, "bulk": {"Mo–Mo": 3.2, "Mo–Si": 2.6, "Si–Si": 2.58}}, "roomiest_hole's_radius_A": {"bicrystal": 2.32, "bulk": 1.73}}, "r²SCAN_sites": {"about": "The 12 most disturbed of the boundary's unlike sites, and then the bulk's.", "columns": ["element", "height_over_the_boundary_A", "in_each_repeat", "bonds", "shortest_bond_A", "mean_bond_A", "voronoi_volume_A3"], "rows": [["Si", -0.63, 1, 5, 2.39, 2.49, 14.0], ["Si", 1.2, 1, 4, 2.47, 2.54, 14.6], ["Si", 0.18, 1, 5, 2.51, 2.71, 14.6], ["Si", -1.04, 1, 3, 2.5, 2.57, 15.1], ["Si", 1.75, 1, 5, 2.44, 2.82, 14.2], ["Mo", -1.19, 1, 10, 2.52, 2.61, 13.4], ["Si", 0.21, 1, 4, 2.59, 2.71, 13.4], ["Mo", -0.29, 1, 9, 2.56, 2.73, 15.9], ["Si", 1.31, 1, 4, 2.52, 2.57, 13.6], ["Mo", 0.79, 1, 8, 2.39, 2.53, 13.6], ["Si", -2.8, 1, 5, 2.45, 2.63, 12.9], ["Mo", -1.9, 1, 9, 2.56, 2.67, 15.5], ["Mo", "bulk", null, 10, 2.6, 2.61, 13.3], ["Si", "bulk", null, 5, 2.6, 2.61, 13.4]]}, "r²SCAN_other_forms": [{"repeat_in_coincidence_cells": 1, "boundary_energy_J_m2": 2.143, "excess_volume_A3_per_A2": 0.33}, {"repeat_in_coincidence_cells": 1, "boundary_energy_J_m2": 2.213, "excess_volume_A3_per_A2": 0.43}], "r²SCAN_structure": {"about": "The relaxed bicrystal, in Cartesian Å. One boundary lies at z = 13.59, and the other at about 0.", "cell": [[3.202, 0.0, 0.0], [0.0, 15.961, 0.0], [0.0, 0.0, 27.187]], "atoms": ["Si 2.40 11.20 0.18", "Si 0.80 2.08 0.21", "Mo 2.40 13.63 0.79", "Si 0.80 6.92 1.20", "Si 2.40 0.30 1.31", "Mo 0.80 9.54 1.45", "Si 2.40 3.08 1.75", "Si 0.80 12.05 2.00", "Mo 2.40 5.44 2.36", "Si 0.80 14.65 2.51", "Si 2.40 8.00 2.78", "Mo 0.80 1.29 3.02", "Si 2.40 10.48 3.26", "Si 0.80 3.84 3.60", "Mo 2.40 13.07 3.82", "Si 0.80 6.40 4.13", "Si 2.40 15.65 4.34", "Mo 0.80 8.94 4.63", "Si 2.40 2.24 4.87", "Si 0.80 11.49 5.12", "Mo 2.40 4.79 5.42", "Si 0.80 14.01 5.63", "Si 2.40 7.37 5.96", "Mo 0.80 0.64 6.14", "Si 2.40 9.88 6.45", "Si 0.80 3.22 6.72", "Mo 2.40 12.44 6.96", "Si 0.80 5.74 7.25", "Si 2.40 14.99 7.42", "Mo 0.80 8.30 7.78", "Si 2.40 1.60 7.96", "Si 0.80 10.88 8.30", "Mo 2.40 4.15 8.54", "Si 0.80 13.38 8.79", "Si 2.40 6.70 9.07", "Mo 0.80 15.95 9.22", "Si 2.40 9.28 9.61", "Si 0.80 2.65 9.87", "Mo 2.40 11.82 10.13", "Si 0.80 5.12 10.48", "Si 2.40 14.36 10.62", "Si 2.40 0.96 10.79", "Mo 0.80 7.67 10.85", "Si 0.80 10.25 11.53", "Mo 2.40 3.53 11.70", "Si 0.80 12.76 12.02", "Si 2.40 6.12 12.29", "Mo 0.80 15.35 12.40", "Si 2.40 8.56 12.56", "Si 2.40 1.26 12.97", "Mo 2.40 11.17 13.30", "Si 0.80 4.76 13.78", "Si 2.40 13.88 13.81", "Mo 0.80 2.33 14.38", "Si 2.40 9.04 14.80", "Si 0.80 15.66 14.90", "Mo 2.40 6.42 15.04", "Si 0.80 12.88 15.34", "Si 2.40 3.92 15.60", "Mo 0.80 10.52 15.96", "Si 2.40 1.31 16.11", "Si 0.80 7.96 16.37", "Mo 2.40 14.67 16.61", "Si 0.80 5.48 16.85", "Si 2.40 12.12 17.19", "Mo 0.80 2.89 17.41", "Si 2.40 9.56 17.73", "Si 0.80 0.31 17.93", "Mo 2.40 7.02 18.23", "Si 0.80 13.72 18.46", "Si 2.40 4.47 18.72", "Mo 0.80 11.17 19.01", "Si 2.40 1.95 19.22", "Si 0.80 8.59 19.55", "Mo 2.40 15.32 19.74", "Si 0.80 6.08 20.05", "Si 2.40 12.74 20.31", "Mo 0.80 3.52 20.55", "Si 2.40 10.22 20.84", "Si 0.80 0.97 21.02", "Mo 2.40 7.66 21.37", "Si 0.80 14.36 21.55", "Si 2.40 5.09 21.89", "Mo 0.80 11.81 22.14", "Si 2.40 2.58 22.39", "Si 0.80 9.26 22.66", "Mo 2.40 0.01 22.81", "Si 0.80 6.68 23.20", "Si 2.40 13.31 23.47", "Mo 0.80 4.14 23.72", "Si 2.40 10.84 24.07", "Si 0.80 1.60 24.21", "Si 0.80 15.00 24.38", "Mo 2.40 8.29 24.45", "Si 2.40 5.71 25.12", "Mo 0.80 12.43 25.29", "Si 2.40 3.20 25.61", "Si 0.80 9.84 25.88", "Mo 2.40 0.61 26.00", "Si 0.80 7.40 26.15", "Si 0.80 14.70 26.56", "Mo 0.80 4.79 26.90"]}, "run_times": ["search for the boundary's low forms, on the learned potential NEP89 (in LAMMPS) and the learned potential PET-MAD, 2 runs: 1,092 to 1,098 s each on 16 vCPUs (AMD EPYC).", "r²SCAN relaxation of the bulk, in our DFT code (3 atoms): 138 s on 16 vCPUs (AMD EPYC).", "r²SCAN relaxation of one form of the boundary, with single points of it and of the perfect crystal, in our DFT code, 4 runs (102 to 108 atoms): 303 to 479 s each on 16 vCPUs (AMD EPYC, Intel Xeon).", "r²SCAN relaxation of one form of the boundary, with single points of it and of the perfect crystal, in our DFT code (204 atoms): 441 s on 32 vCPUs (AMD EPYC).", "r²SCAN single points of the bicrystal and the perfect crystal, in our DFT code, 3 runs (102 to 108 atoms): 272 to 443 s each on 32 vCPUs (AMD EPYC).", "search for the weakest cut, on the learned potential PET-MAD, 2 runs (102 to 204 atoms): 130 to 264 s each on 16 vCPUs (AMD EPYC).", "r²SCAN relaxation and single point of the cleaved cell, in our DFT code, 2 runs (102 atoms): 1,425 to 2,429 s each on 32 vCPUs (AMD EPYC, Intel Xeon).", "search for the weakest cut, by annealing on broken bonds and then on the learned potential PET-MAD, 2 runs (102 to 204 atoms): 177 to 402 s each on 16 vCPUs (AMD EPYC, Intel Xeon).", "r²SCAN relaxation and single point of the cleaved cell, in our DFT code, 3 runs (54 to 204 atoms): 42 to 312 s each on one H100.", "r²SCAN single point of the bicrystal, on the k-points of its wider cleaved cell, in our DFT code (102 atoms): 28 s on one H100.", "PBEsol relaxation of the bulk, in our DFT code (3 atoms): 99 s on 16 vCPUs (AMD EPYC).", "PBEsol single points of the bicrystal and the perfect crystal, in our DFT code (102 atoms): 592 s on 16 vCPUs (Intel Xeon).", "PBEsol single point of the cleaved cell, in our DFT code (204 atoms): 30 s on one H100.", "PBEsol single point of the bicrystal, on the k-points of its wider cleaved cell, in our DFT code (102 atoms): 26 s on one H100.", "RPBE relaxation of the bulk, in our DFT code (3 atoms): 151 s on 16 vCPUs (AMD EPYC).", "RPBE single points of the bicrystal and the perfect crystal, in our DFT code (102 atoms): 389 s on 16 vCPUs (AMD EPYC).", "RPBE single point of the cleaved cell, in our DFT code (204 atoms): 33 s on one H100.", "RPBE single point of the bicrystal, on the k-points of its wider cleaved cell, in our DFT code (102 atoms): 24 s on one H100.", "search for the perfect crystal's weakest flat cut, on the learned potential PET-MAD (54 atoms): 25 s on 8 vCPUs (AMD EPYC)."]}